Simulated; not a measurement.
{"series": "Pairs of O on a site of N with a defect on a site of Si in orthorhombic Si2N2O, at the charge +1", "what_changes": "the partner", "about": "These values are gathered from the members' own records, and the series may have further members that aren't given here. A pair of members is compared in the methods that have both. The methods disagree on it if two put it in opposite orders, each by more than any stated margin, and it's otherwise too close to tell if one is within that margin. Signs are counted likewise. A percentage is null where the mean size is within the margin. Agreement between methods doesn't show that they're right.", "quantities": [{"quantity": "the relaxation volume with the Fermi level tied to the conduction band's edge, in Å³", "methods_and_checks": ["Plane-wave PAW DFT, from supercells' stresses, with each method on its own lattice. Against measurements, and as a share of their mean size, HSE06 missed the volumes of 12 dopants in Si, Ge, GaAs and diamond by 20% on average, the pressure shifts of 16 levels in Si, Ge, GaAs and InP by 19%, and the traceless dipoles of 6 defects in Si and diamond by 26%, with every clear sign right. Most of those levels' shifts are largely the band's own. No other host was checked, and so no oxide or nitride."], "members": [{"member": "Al on a site of Si", "HSE06": 10.9, "DD-r²SCAN": 11.2, "HSEsol": 10.3}, {"member": "B on a site of Si", "HSE06": 1.7, "DD-r²SCAN": 2.2, "HSEsol": 0.9}, {"member": "a vacancy of Si", "HSE06": -1.5, "DD-r²SCAN": -1.3, "r²SCAN": -1.1}], "agreement": {"margin": 0.7, "all methods": {"on_each_member's_sign": {"agree": 3, "disagree": 0}, "on_each_pair's_order": {"agree": 3, "disagree": 0}}, "DD-r²SCAN against HSE06": {"on_each_member's_sign": {"agree": 3, "disagree": 0}, "on_each_pair's_order": {"agree": 3, "disagree": 0}, "mean_difference": 0.333, "mean_absolute_difference_as_percent_of_the_mean_size": 7.1, "mean_absolute_difference_in_changes_between_members_as_percent_of_their_mean_size": 2.4}, "HSEsol against HSE06": {"on_each_member's_sign": {"agree": 2, "disagree": 0}, "on_each_pair's_order": {"agree": 1, "disagree": 0}, "mean_difference": -0.7, "mean_absolute_difference_as_percent_of_the_mean_size": 11.1, "mean_absolute_difference_in_changes_between_members_as_percent_of_their_mean_size": 2.2}}}]}